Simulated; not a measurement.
{"reaction": "Rh(C2H4)Cp + H2O → RhH(C2H4)Cp(OH)", "what": "Oxidative addition in the gas: the metal inserts into the O–H bond of H2O.", "abbreviations": {"Cp": "cyclopentadienyl, C5H5"}, "about": "One reaction of two uncharged molecules in the gas. The first is a precursor for atomic layer or chemical vapour deposition, a fragment of one or the product of its earlier exchanges, and the other a co-reactant, etchant, by-product or radical that it may meet. Such reactions run where doses overlap, and are only analogues of those on a surface. The reaction was listed by rule, so the same pair may react faster in another way, and its molecules may never have been made. Each is taken as a monomer, though some, such as BH3 and many of Al's, dimerise. Formulas show which atoms are joined, and no multiple bonds.", "method": {"program": "PySCF 2.15.1, in Gaussian basis sets with density fitting. Elements beyond Kr have scalar-relativistic core potentials, and lighter ones no relativity.", "search": "The learned potential OrbMol-v2 searched each molecule's shapes, conformers and spins. It sought the path from random guesses with the bonds half made, and by drawing the free molecules together, and followed each saddle down on both sides. Isomers of one complex are taken to interconvert freely.", "structures": "The lowest few forms of each molecule and the lowest path's saddles were relaxed in ωB97X-D3(BJ), in def2-TZVP with def2-SVP on C and H. So were that path's intermediates, and the reactants' complex and the deepest one where the potential binds them by over 34 kJ/mol, in one whole spin. That functional also gave the harmonic vibrations (by finite differences), the dipoles, the Mayer bond orders and the Hirshfeld charges, whose free atoms are spherical, spin-restricted Hartree–Fock ones.", "energies": "Single points on those structures in def2-TZVPD, with no counterpoise correction. ωB97M-V is the main method, and each molecule has the spin that is lowest in it. Open shells are unrestricted, and so is a singlet saddle, pair's complex or molecule with a partly filled d shell, where ωB97X-D3(BJ) finds that lower. Those states were tested for stability only in that functional, from which the others start. The d⁰ molecules of Cr, Ru and Os were tested too, unless a doubt says otherwise, but are taken as open shells only where all four functionals prefer that by 8 kJ/mol or more, since exact exchange favours it. Other singlet molecules are restricted and untested. r²SCAN has no exact exchange, and usually puts barriers too low. Spin–orbit coupling is left out, but for the levels of free O, OH and halogen atoms, which are from separate first-order PBE0 runs in our DFT code.", "CCSD(T)": "On restricted Hartree–Fock orbitals with a frozen core, in def2-TZVPP, plus MP2's change on going to def2-QZVPP. It isn't extrapolated to a complete basis. Transition metals' outer s and p shells, and the d shells of Ga to Br and In to I, are correlated in these valence bases with no counterpoise correction, which overbinds their saddles and complexes (by up to 26 kJ/mol, or 39%, in a few tests in MP2).", "thermal_terms": "Ideal gases at 1 bar, of rigid rotors with unscaled harmonic vibrations, each in one conformer. The entropy of modes under about 100 cm⁻¹ is damped by Grimme's formula. All the methods share these terms.", "rates": "Transition-state theory from the free reactants over each saddle, with Eckart's tunnelling. That is in series with their meeting, as hard spheres 5 Å across, and with the products' parting, by detailed balance with such a meeting (or for a single product, with its falling apart at kT/h). They're forward rates, in the limit of high pressure, with any complex in a steady state. An error of 10 kJ/mol changes one eightfold at 300 °C. The shared entropies' error can be tenfold too, and isn't in the spread."}, "known_errors": ["Against measurements on small molecules, ωB97M-V missed three of our five marks. Its reaction enthalpies are off by 7 kJ/mol on average (8%) in 27 cases with no transition metal, which passed, and by 20 (24%) in 14 with one, which missed. Its 16 rates of abstraction are off threefold on average, which passed. Its 12 other rates are off twentyfold, and their changes between like cases by 106%, which missed. The worst are its only two of transition metals: Ti(NMe2)4 with NH3 is ten million times too slow, for no known reason, and Fe(CO)4 with H2, which changes spin, 20,000 times too fast. Its 20 activation energies are off by 7 kJ/mol (42%), which missed. In that order CCSD(T), which lacks that Ti case, is off by 6%, 16%, elevenfold, eightfold and 21%. Four more cases have no calculated rate. Nearly all the rates are of silanes and germanes, and none is of Mo, W, Ru, Rh or Ir, nor of an exchange between centres, a silylation, an addition to an oxo or a transfer of O.", "In 47 random cases with a rate, most of them small, a separate search from other random starts gave one over ten times higher in 1 (2%), by 300,000 times, and over ten times lower in 2.", "DFT refines only the potential's lowest saddle for a stage, unless that fails. "], "molecules": {"Rh(C2H4)Cp": {"spin": "singlet", "other_spins_over_it_kJ_mol": {"triplet": {"ωB97M-V": 27.5, "PW6B95-D3(BJ)": 28.3, "PBE0-D3(BJ)": 26.4, "r²SCAN-D4": 26.0}}, "charges_e": ["Rh +0.31"], "dipole_D": 0.88, "symmetry_number": 1}, "H2O": {"spin": "singlet", "reacting_bonds": ["O–H 0.96 Å, order 1.00"], "dipole_D": 2.05, "symmetry_number": 2}, "RhH(C2H4)Cp(OH)": {"spin": "singlet", "reacting_bonds": ["Rh–O 2.00 Å, order 0.79", "Rh–H 1.53 Å, order 0.83"], "charges_e": ["Rh +0.41"], "dipole_D": 3.3, "symmetry_number": 1}}, "the_parted_bond_in_the_product": "O–H 2.38 Å, order 0.02", "reaction_enthalpy_at_298_K_kJ_mol": {"ωB97M-V": -15.9, "PW6B95-D3(BJ)": -10.8, "PBE0-D3(BJ)": -15.3, "r²SCAN-D4": -46.9, "CCSD(T)": -22.9, "range": "36.1 kJ/mol, 161% of their mean size", "signs": "agree"}, "of_which_zero_point_kJ_mol": 7.2, "reaction_entropy_at_298_K_J_mol_K": -150.3, "ωB97M-V_reaction_free_energy_at_1_bar_kJ_mol": {"100 °C": 40.2, "200 °C": 55.2, "300 °C": 70.1, "400 °C": 84.8}, "paths": [{"whole_spin": "singlet", "tries": 208, "path": "The lowest found. A lower one may exist.", "stages": [{"saddle_between": "the reactants' complex and the product, by descents on the potential, whose saddle is like this one", "imaginary_mode_cm-1": "1074i", "enthalpy_over_the_free_reactants_at_298_K_kJ_mol": {"ωB97M-V": 35.4, "PW6B95-D3(BJ)": 37.2, "PBE0-D3(BJ)": 29.7, "r²SCAN-D4": 0.6, "CCSD(T)": 24.6, "range": "36.6 kJ/mol, 144% of their mean size", "signs": "too near zero to tell"}, "of_which_zero_point_kJ_mol": 1.6, "entropy_at_298_K_J_mol_K": -153.2, "parting": ["O–H 1.48 Å, order 0.30"], "forming": ["Rh–O 2.08 Å, order 0.55", "Rh–H 1.56 Å, order 0.63"], "charge_on_the_first_reactants_atoms_e": 0.19, "structure_Å": "Rh 0.00 0.00 0.00; C -1.19 0.28 -1.71; H -0.61 -0.04 -2.58; H -1.58 1.30 -1.73; C -1.80 -0.69 -0.89; H -1.73 -1.75 -1.17; H -2.66 -0.43 -0.27; C 1.53 1.47 0.92; H 2.53 1.64 0.51; C 1.17 0.41 1.84; H 1.87 -0.30 2.29; C -0.21 0.53 2.13; H -0.79 -0.09 2.82; C -0.73 1.58 1.30; H -1.76 1.93 1.28; C 0.38 2.21 0.62; H 0.32 3.06 -0.06; O 1.00 -1.38 -1.19; H 0.11 -1.55 -0.02; H 1.86 -1.55 -0.78"}], "lowest_complexes_found": [{"what": "the reactants' complex", "enthalpy_over_the_free_reactants_at_298_K_kJ_mol": {"ωB97M-V": -61.5, "PW6B95-D3(BJ)": -54.2, "PBE0-D3(BJ)": -56.2, "r²SCAN-D4": -63.4, "range": "9.2 kJ/mol, 16% of their mean size", "signs": "agree"}, "entropy_at_298_K_J_mol_K": -142.4, "parting": ["O–H 0.97 Å, order 0.96"], "forming": ["Rh–O 2.22 Å, order 0.28", "Rh–H 2.65 Å, order 0.00"], "charge_on_the_first_reactants_atoms_e": -0.16}]}], "rates": {"°C": [100, 200, 300, 400], "log10_rate_constant_cm3_per_molecule_and_s": {"ωB97M-V": [-19.0, -17.9, -17.1, -16.5], "PW6B95-D3(BJ)": [-19.3, -18.1, -17.3, -16.7], "PBE0-D3(BJ)": [-18.2, -17.3, -16.6, -16.1], "r²SCAN-D4": [-14.3, -14.1, -14.0, -13.9], "CCSD(T)": [-17.5, -16.7, -16.1, -15.7], "range": [5.0, 4.0, 3.3, 2.8]}, "ωB97M-V_log10_chance_per_collision": [-9.8, -8.7, -8.0, -7.4], "ωB97M-V_limited_at_300_°C_by": "a saddle", "ωB97M-V_tunnelling_factor_at_the_highest_saddle": [2.2, 1.6, 1.4, 1.3]}, "doubts": ["A single product has to lose its energy in collisions, so at a reactor's low pressure the rate can be far lower, or the product may fall apart in another way."], "run_times": ["search over shapes, conformers and spins, with the learned potential OrbMol-v2, 3 runs (3 to 20 atoms): 13 to 149 s each on 4 vCPUs (Intel Xeon).", "ωB97X-D3(BJ) relaxations and vibrations, and single points in four functionals, in PySCF, 2 runs (17 to 20 atoms): 1,661 to 2,237 s each on 8 vCPUs (AMD EPYC).", "ωB97X-D3(BJ) relaxations and vibrations, and single points in four functionals, in PySCF (3 atoms): 18 s on 4 vCPUs (AMD EPYC).", "search for a reaction's path, with the learned potential OrbMol-v2, 2 runs (20 atoms): 546 to 569 s each on 16 vCPUs (AMD EPYC).", "ωB97X-D3(BJ) saddle search and vibrations, and single points in four functionals, in PySCF (20 atoms): 1,330 s on 8 vCPUs (AMD EPYC).", "ωB97X-D3(BJ) relaxation of a complex, its vibrations, and single points in four functionals, in PySCF (20 atoms): 1,688 s on 8 vCPUs (AMD EPYC).", "CCSD(T) in a triple-zeta basis, and MP2 in that and a quadruple-zeta one, in PySCF, 3 runs (17 to 20 atoms): 5,157 to 6,644 s each on 32 vCPUs (AMD EPYC, Intel Xeon).", "CCSD(T) in a triple-zeta basis, and MP2 in that and a quadruple-zeta one, in PySCF (3 atoms): 5 s on 4 vCPUs (AMD EPYC)."]}